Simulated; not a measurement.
{"series": "Slip in rock-salt PbS", "what_changes": "the fault or slip", "about": "These values are gathered from the members' own records, and the series may have further members that aren't given here. A pair of members is compared in the methods that have both. The methods disagree on it if two put it in opposite orders, each by more than any stated margin, and it's otherwise too close to tell if one is within that margin. Signs are counted likewise. A percentage is null where the mean size is within the margin. Agreement between methods doesn't show that they're right.", "quantities": [{"quantity": "the highest energy on the straight path, in mJ/m²", "methods_and_checks": ["r²SCAN relaxed a member in the DFT code, with plane waves and PAW, and any other functional is a single point on that structure, scaled to its own volume but for HSE06 and TASK. The energy of slip hasn't been checked against measurements."], "members": [{"member": "slip by 1/2[1 -1 0] on (1 1 0)", "note": "Bonds far from the fault changed by up to 0.13 Å (4%), so the crystal is soft or unstable, and the energy depends on the cell's height.", "r2SCAN": 364.0, "HSE06": 310.0, "PBEsol": 430.0, "LDA": 499.0}, {"member": "slip by 1/2[1 -1 0] on (1 1 1)", "note": "Bonds far from the fault changed by up to 0.13 Å (4%), so the crystal is soft or unstable, and the energy depends on the cell's height.", "r2SCAN": 514.0, "HSE06": 489.0, "PBEsol": 619.0, "LDA": 694.0}, {"member": "slip by 1/2[1 1 0] on (0 0 1)", "r2SCAN": 258.0, "HSE06": 264.0, "PBEsol": 308.0, "LDA": 329.0}, {"member": "slip by 1/6[-1 -1 2] on (1 1 1)", "note": "Bonds far from the fault changed by up to 0.13 Å (4%), so the crystal is soft or unstable, and the energy depends on the cell's height.", "r2SCAN": 325.0, "HSE06": 322.0, "PBEsol": 361.0, "LDA": 396.0}], "agreement": {"margin": 5.0, "all methods": {"on_each_member's_sign": {"agree": 4, "disagree": 0}, "on_each_pair's_order": {"agree": 5, "disagree": 1}}, "HSE06 against r2SCAN": {"on_each_member's_sign": {"agree": 4, "disagree": 0}, "on_each_pair's_order": {"agree": 5, "disagree": 1}, "mean_difference": -19.0, "mean_absolute_difference_as_percent_of_the_mean_size": 6.0, "mean_absolute_difference_in_changes_between_members_as_percent_of_their_mean_size": 25.0}, "PBEsol against r2SCAN": {"on_each_member's_sign": {"agree": 4, "disagree": 0}, "on_each_pair's_order": {"agree": 6, "disagree": 0}, "mean_difference": 64.2, "mean_absolute_difference_as_percent_of_the_mean_size": 17.6, "mean_absolute_difference_in_changes_between_members_as_percent_of_their_mean_size": 27.6}, "LDA against r2SCAN": {"on_each_member's_sign": {"agree": 4, "disagree": 0}, "on_each_pair's_order": {"agree": 6, "disagree": 0}, "mean_difference": 114.0, "mean_absolute_difference_as_percent_of_the_mean_size": 31.3, "mean_absolute_difference_in_changes_between_members_as_percent_of_their_mean_size": 48.5}}}]}